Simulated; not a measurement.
{"material": "P-31m Ta₂N(11-2-1) on P-6m2 InSe(0001)", "family": "metals on semiconductors and insulators", "design": {"substrate": "InSe P-6m2", "film": "Ta2N", "fit": 1}, "method": "One abrupt interface between two stoichiometric slabs in vacuum, at 0 K, with the film strained to the substrate. Indices are on the axes of each space group's standard setting. Each crystal was relaxed beforehand in r²SCAN+rVV10 in VASP. The learned potential PET-MAD ranked its faces and endings, and with D3 chose the arrangement, and but for magnetic metals and some other magnets set the film's thinning and inner displacements and each slab's far face, which DFT holds as they are. r²SCAN+rVV10 in our DFT code (PAW, 480 eV, dipole correction) relaxed up to 6 Å on each side of the interface, and the same atoms of each slab alone, for up to three pairs of endings. The values are those of the pair with the highest work of separation less the cost of its two cuts, which is the potential's less what the bare slabs gain in DFT. Band edges are those of the unstrained bulk crystals in HSE06, plus any spin–orbit shift from r²SCAN in VASP, lined up by the atoms' potentials in each slab's middle, and followed to the interface along any field there.", "check_against_measurements": {"summary": "The barriers were compared with published measurements on 249 pairs, whatever face was measured and with a pair's two barriers related by its measured gap, and were 0.45 eV off for electrons and 0.53 for holes (root mean square), with the largest misses on wide gaps. Their differences between two substrates under one metal beat predicting none, though for electrons only narrowly without the gaps of over 5 eV, but those between two metals on one substrate didn't: they were 0.44 eV off against 0.38, though 70% of those measured at 0.2 eV or more had the right sign. The works were compared with those of 62 pairs, mostly from liquid drops on ceramics or glass and then raised by 28% (the median by which the solid metals' calculated surface energies exceed their liquids' measured surface tensions), and were 0.76 J/m² too high on average, most of all on nitrides, SiC and diamond, and their differences were worse than predicting none (1.04 against 0.54 J/m²). The dipole is unchecked. Where two metals' barriers were calculated to differ by 0.65 eV or more, the measured difference was typically a third of that, so a ranking of metals is the calculation's, and may not hold in real contacts. The 25 electron barriers that were calculated at 0.6 eV or less, with 1.5 eV or more for holes, were 0.5 eV too low on average. About a fifth of the library was added after this comparison: most of its magnets, ordered alloys and semimetals, every crystal of over 24 atoms, and those with Pr, Nd or a noble gas. Eleven electron barriers with those metals, seven of them Cr's, were then 0.77 eV off, or 0.43 without Cr on BN, which was 2.2 eV too low. Three more were stopped unfinished.", "properties": {"electron barrier": {"bar": "missed, with an error in a change of substrate of 0.63 eV, against a bar of 0.40 and 1.31 for predicting no change", "least_change_taken_as_resolved": "0.65 eV"}, "hole barrier": {"bar": "missed, with an error in a change of substrate of 0.80 eV, against a bar of 0.40 and 1.71 for predicting no change", "least_change_taken_as_resolved": "0.8 eV"}}, "failed": {"a barrier's change between two metals on one substrate": "an error of 0.44 eV, against a bar of 0.40 and 0.38 for predicting no change", "work of separation": "an error in a change of 1.04 J/m², against a bar of 0.45 and 0.54 for predicting no change"}}, "known_limit": "Against measurements of liquid metals on crystals with a gap, this method's works of separation did worse than predicting no change. They are those of ideal, clean faces, and can be many times the measured ones, above all on diamond, SiC and nitrides.", "warnings": ["Nothing tests how far the two crystals would react in time, or whether this interface could be grown. Other faces, endings or oxygen contents can give very different values."], "caution": "Some of these results are doubtful; see the notes after them.", "substrate": {"formula": "InSe", "space_group": "P-6m2", "lattice_lengths_A": [4.026, 4.026, 16.891], "face": "(0001)", "cells_in_the_ending": 1, "outer_planes_before_relaxing": "Se, In at 1.3 Å", "on_the_relaxed_bare_face": "each element's outermost atom lies at a depth of 0.0 Å for Se and 1.3 Å for In", "hse06_gap_eV": 1.1, "r2scan_rvv10_gap_without_spin_orbit_coupling_eV": 0.79, "spin_orbit_coupling_included": true, "bare_ionisation_energy_eV": 5.66, "bare_electron_affinity_eV": 4.56}, "film": {"formula": "Ta2N", "space_group": "P-31m", "lattice_lengths_A": [5.279, 5.279, 4.923], "face": "(11-2-1)", "cells_in_the_ending": 1, "outer_planes_before_relaxing": "Ta₃N₂, Ta₃ at 0.4 Å, N at 1.3 Å, Ta₃N₂ at 2.4 Å", "on_the_relaxed_bare_face": "each element's outermost atom lies at a depth of 0.0 Å for N and 0.2 Å for Ta", "note": "The lattice lengths are the unstrained crystal's, and the bare levels the strained film's.", "bare_work_function_eV": 4.29}, "fit": "2 cells of Ta₂N(11-2-1) on 7 of InSe(0001), with [2-1-13] along [1-100], in 98.3 Å² and 202 atoms; the film is strained by +1.1% and −4.9% in the plane and +1.6% along its normal", "values": {"electron_barrier_eV": 0.68, "hole_barrier_eV": 0.43, "work_of_separation_J_per_m2": 1.53, "shortest_distance_across_A": 2.54, "interface_dipole_eV": -0.95}, "standard_errors": {}, "definitions": {"electron_barrier_eV": "The substrate's conduction edge less the Fermi level.", "hole_barrier_eV": "The Fermi level less the substrate's valence edge.", "work_of_separation_J_per_m2": "The energy to part the interface into two relaxed slabs, with the film still strained.", "shortest_distance_across_A": "The shortest distance between an atom of the substrate and one of the film.", "interface_dipole_eV": "How far joining raises the film's levels against the substrate's, from where a common vacuum level puts them."}, "search": ["the learned potential PET-MAD, with D3's dispersion, relaxed 32 placings of 2 pairs of endings, and has a work of separation of 1.88 J/m² for this one", "InSe ends, before relaxing and in one cell of its face, in Se, In at 1.3 Å", "Ta₂N ends, before relaxing and in one cell of its face, in Ta₃N₂, Ta₃ at 0.4 Å, N at 1.3 Å, Ta₃N₂ at 2.4 Å"], "other_endings": ["in the same DFT with Ta₂N ending in N, Ta₃N₂ at 1.1 Å, Ta₃ at 1.3 Å, N at 2.3 Å, which ranks 0.64 J/m² behind: electron barrier 0.46 eV, hole barrier 0.64 eV, dipole −0.83 eV and work of separation 0.88 J/m², with a bare work function of 4.20 eV for Ta₂N and N–In nearest across (its joined cell's furthest atom, of Se, moved 1.21 Å; less sure, for a rearranged joined cell)"], "bonding": "shortest distance across 2.54 Å (Ta–Se, the film's atom first); contacts within 1.17 times their covalent radii and 0.7 Å of both atoms' shortest: Ta–Se 22.4 per nm² at 2.54–3.18 Å, Ta–In 1.0 per nm² at 3.11 Å", "structure": {"cell_A": [[0.0, 6.973, 0.0], [-14.091, -3.487, 0.0], [0.0, 0.0, 57.6]], "symbols": "Se In In Se Se In In Se Se In In Se Se In In Se Se In In Se Se In In Se Se In In Se Se In In Se Se In In Se Se In In Se Se In In Se Se In In Se Se In In Se Se In In Se Se In In Se Se In In Se Se In In Se Se In In Se Se In In Se Se In In Se Se In In Se Se In In Se Se In In Se Se In In Se Se In In Se Se In In Se Se In In Se Se In In Se N Ta Ta Ta N N Ta Ta Ta N Ta Ta Ta N N Ta Ta Ta N Ta Ta Ta N N Ta Ta Ta N Ta Ta Ta N N Ta Ta Ta N Ta Ta Ta N N Ta Ta Ta N Ta Ta Ta N N Ta Ta Ta N Ta Ta Ta N N Ta Ta Ta N Ta Ta Ta N N Ta Ta Ta N Ta Ta Ta N N Ta Ta Ta N Ta Ta Ta N N Ta Ta Ta", "substrate_atoms": 112, "positions_from_the_learned_potential_A": [[-12.07, 0.01, 7.13], [-12.07, 2.33, 8.4], [-12.08, 2.32, 11.19], [-12.08, -0.0, 12.46], [-10.06, 1.16, 15.58], [-12.08, -0.0, 16.85], [-12.08, -0.0, 19.63], [-10.06, 1.16, 20.9], [-12.08, -0.0, 24.02], [-12.08, 2.32, 25.29], [-12.08, 2.32, 28.08], [-12.08, -0.0, 29.35], [-10.06, 1.16, 32.47], [-12.09, 0.01, 33.91], [-11.98, -0.28, 37.37], [-10.38, 2.09, 37.91], [-8.05, 0.01, 7.13], [-8.05, 2.33, 8.4], [-8.05, 2.32, 11.19], [-8.05, 0.0, 12.46], [-6.04, 1.16, 15.58], [-8.05, 0.0, 16.85], [-8.05, 0.0, 19.63], [-6.04, 1.16, 20.9], [-8.05, 0.0, 24.02], [-8.05, 2.32, 25.29], [-8.05, 2.32, 28.08], [-8.05, 0.0, 29.35], [-6.04, 1.16, 32.47], [-8.06, 0.0, 33.79], [-9.47, -1.45, 36.05], [-7.23, 0.73, 38.47], [-10.06, 3.49, 7.13], [-10.06, -1.16, 8.4], [-10.06, -1.16, 11.19], [-10.06, 3.49, 12.46], [-8.05, 4.65, 15.58], [-10.06, 3.49, 16.85], [-10.06, 3.49, 19.63], [-8.05, 4.65, 20.9], [-10.06, 3.49, 24.02], [-10.06, -1.16, 25.29], [-10.06, -1.16, 28.08], [-10.06, 3.49, 29.35], [-8.05, 4.65, 32.47], [-10.06, 3.48, 33.76], [-12.14, 3.83, 36.06], [-7.77, 4.1, 37.96], [-4.02, 0.01, 7.13], [-4.02, 2.33, 8.4], [-4.03, 2.32, 11.19], [-4.03, 0.0, 12.46], [-2.01, 1.16, 15.58], [-4.03, 0.0, 16.85], [-4.03, 0.0, 19.63], [-2.01, 1.16, 20.9], [-4.03, 0.0, 24.02], [-4.03, 2.32, 25.29], [-4.03, 2.32, 28.08], [-4.03, 0.0, 29.35], [-2.01, 1.16, 32.47], [-4.02, 0.03, 33.79], [-5.92, -1.38, 35.95], [-3.47, 0.19, 38.08], [-6.03, 3.49, 7.13], [-6.03, -1.16, 8.4], [-6.04, -1.16, 11.19], [-6.04, 3.49, 12.46], [-4.03, 4.65, 15.58], [-6.04, 3.49, 16.85], [-6.04, 3.49, 19.63], [-4.03, 4.65, 20.9], [-6.04, 3.49, 24.02], [-6.04, -1.16, 25.29], [-6.04, -1.16, 28.08], [-6.04, 3.49, 29.35], [-4.03, 4.65, 32.47], [-6.07, 3.52, 33.71], [-5.99, 1.88, 36.12], [-4.19, 3.95, 37.55], [-14.09, -3.48, 7.13], [-14.09, -1.16, 8.4], [-14.09, -1.16, 11.19], [0.0, 0.0, 12.46], [-12.08, -2.32, 15.58], [0.0, 0.0, 16.85], [0.0, 0.0, 19.63], [-12.08, -2.32, 20.9], [0.0, 0.0, 24.02], [-14.09, -1.16, 25.29], [-14.09, -1.16, 28.08], [0.0, 0.0, 29.35], [-12.08, -2.32, 32.47], [-0.02, 6.96, 33.82], [-2.13, 5.54, 35.98], [-0.22, 5.93, 38.37], [-2.01, 3.49, 7.13], [-2.01, 5.82, 8.4], [-2.01, 5.81, 11.19], [-2.01, 3.49, 12.46], [0.0, 4.65, 15.58], [-2.01, 3.49, 16.85], [-2.01, 3.49, 19.63], [0.0, 4.65, 20.9], [-2.01, 3.49, 24.02], [-2.01, 5.81, 25.29], [-2.01, 5.81, 28.08], [-2.01, 3.49, 29.35], [0.0, 4.65, 32.47], [-1.99, 3.51, 33.65], [-2.77, 2.03, 36.0], [-0.7, 2.27, 37.96], [-1.98, 1.13, 50.47], [-7.86, 1.5, 49.61], [-3.16, 4.93, 49.53], [-5.5, 3.21, 49.57], [-8.08, -0.58, 49.63], [-5.73, 1.17, 49.68], [-5.97, -0.88, 49.22], [-3.6, 0.87, 49.34], [-8.28, 4.33, 49.31], [-4.77, 4.61, 48.24], [-3.52, 3.1, 47.34], [-5.85, 1.32, 47.31], [-8.19, -0.41, 47.31], [-3.71, 1.04, 47.14], [-8.45, 4.5, 47.14], [-1.59, 0.68, 46.97], [-6.33, 4.22, 46.92], [-3.96, 5.96, 46.91], [-7.45, 0.98, 45.94], [-6.25, -0.47, 44.94], [-8.59, 4.73, 44.95], [-3.89, 1.25, 44.96], [-6.45, 4.42, 44.78], [-4.13, -0.81, 44.77], [-4.33, 4.09, 44.58], [-1.99, 5.86, 44.57], [-6.7, 2.36, 44.56], [-3.13, 2.63, 43.58], [-1.93, 1.19, 42.53], [-4.26, -0.62, 42.6], [-6.59, 4.61, 42.63], [-2.13, 6.1, 42.38], [-6.88, 2.56, 42.38], [-7.08, 0.5, 42.26], [-4.74, 2.28, 42.23], [-2.38, 4.03, 42.21], [-5.84, -1.0, 41.28], [-4.59, 4.49, 40.27], [-6.97, 2.74, 40.23], [-2.26, 6.26, 40.24], [-4.85, 2.45, 40.05], [-2.48, 4.19, 40.04], [-2.78, 2.18, 39.67], [-7.47, -1.37, 40.01], [-5.11, 0.43, 40.0], [-9.02, 2.87, 50.47], [-0.82, 6.73, 49.61], [-10.2, -0.3, 49.53], [-12.55, -2.02, 49.57], [-1.04, 4.65, 49.63], [-12.77, 2.91, 49.68], [-13.01, 0.86, 49.22], [-10.65, 2.61, 49.34], [-1.23, 2.59, 49.31], [-11.82, -0.62, 48.24], [-10.56, -2.13, 47.34], [-12.89, 3.06, 47.31], [-1.15, 4.82, 47.31], [-10.76, 2.78, 47.14], [-1.4, 2.76, 47.14], [-8.64, 2.42, 46.97], [-13.38, -1.01, 46.92], [-11.01, 0.73, 46.91], [-0.4, 6.21, 45.94], [-13.29, 1.27, 44.94], [-1.54, 2.99, 44.95], [-10.93, 2.99, 44.96], [-13.5, -0.81, 44.76], [-11.18, 0.93, 44.76], [-11.38, -1.14, 44.56], [-9.04, 0.63, 44.57], [-13.74, -2.87, 44.55], [-10.18, 4.37, 43.57], [-8.99, 2.93, 42.53], [-11.31, 1.14, 42.58], [-13.65, -0.62, 42.61], [-9.19, 0.87, 42.36], [-13.91, -2.67, 42.36], [-0.01, 5.72, 42.24], [-11.78, 4.0, 42.19], [-9.44, -1.2, 42.2], [-12.87, 0.76, 41.23], [-11.65, -0.77, 40.33], [-14.03, -2.52, 40.18], [-9.32, 1.02, 40.19], [-11.88, -2.79, 39.92], [-9.59, -1.05, 39.96], [-9.8, 3.89, 39.74], [-0.42, 3.87, 39.98], [-12.13, 2.12, 39.85]], "relaxed_positions_A": [[-12.07, 0.01, 7.13], [-12.07, 2.33, 8.4], [-12.08, 2.32, 11.19], [-12.08, 0.0, 12.46], [-10.06, 1.16, 15.58], [-12.08, 0.0, 16.85], [-12.08, 0.0, 19.63], [-10.06, 1.16, 20.9], [-12.08, 0.0, 24.02], [-12.08, 2.32, 25.29], [-12.08, 2.32, 28.08], [-12.08, 0.0, 29.35], [-10.06, 1.16, 32.47], [-12.1, 0.02, 33.95], [-12.06, -0.29, 37.32], [-10.36, 2.1, 37.93], [-8.05, 0.01, 7.13], [-8.05, 2.33, 8.4], [-8.05, 2.32, 11.19], [-8.05, 0.0, 12.46], [-6.04, 1.16, 15.58], [-8.05, 0.0, 16.85], [-8.05, 0.0, 19.63], [-6.04, 1.16, 20.9], [-8.05, 0.0, 24.02], [-8.05, 2.32, 25.29], [-8.05, 2.32, 28.08], [-8.05, 0.0, 29.35], [-6.04, 1.16, 32.47], [-8.12, -0.01, 33.82], [-9.56, -1.62, 36.12], [-7.2, 0.73, 38.47], [-10.06, 3.49, 7.13], [-10.06, -1.16, 8.4], [-10.06, -1.16, 11.19], [-10.06, 3.49, 12.46], [-8.05, 4.65, 15.58], [-10.06, 3.49, 16.85], [-10.06, 3.49, 19.63], [-8.05, 4.65, 20.9], [-10.06, 3.49, 24.02], [-10.06, -1.16, 25.29], [-10.06, -1.16, 28.08], [-10.06, 3.49, 29.35], [-8.05, 4.65, 32.47], [-10.07, 3.47, 33.77], [-12.29, 3.7, 36.09], [-7.69, 4.11, 37.96], [-4.02, 0.01, 7.13], [-4.02, 2.33, 8.4], [-4.03, 2.32, 11.19], [-4.03, 0.0, 12.46], [-2.01, 1.16, 15.58], [-4.03, 0.0, 16.85], [-4.03, 0.0, 19.63], [-2.01, 1.16, 20.9], [-4.03, 0.0, 24.02], [-4.03, 2.32, 25.29], [-4.03, 2.32, 28.08], [-4.03, 0.0, 29.35], [-2.01, 1.16, 32.47], [-4.01, -0.02, 33.78], [-5.85, -1.77, 36.0], [-3.43, 0.25, 38.1], [-6.03, 3.49, 7.13], [-6.03, -1.16, 8.4], [-6.04, -1.16, 11.19], [-6.04, 3.49, 12.46], [-4.03, 4.65, 15.58], [-6.04, 3.49, 16.85], [-6.04, 3.49, 19.63], [-4.03, 4.65, 20.9], [-6.04, 3.49, 24.02], [-6.04, -1.16, 25.29], [-6.04, -1.16, 28.08], [-6.04, 3.49, 29.35], [-4.03, 4.65, 32.47], [-6.06, 3.49, 33.7], [-6.25, 1.27, 35.79], [-4.03, 4.04, 37.58], [-14.09, -3.48, 7.13], [-14.09, -1.16, 8.4], [-14.09, -1.16, 11.19], [0.0, 0.0, 12.46], [-12.08, -2.32, 15.58], [0.0, 0.0, 16.85], [0.0, 0.0, 19.63], [-12.08, -2.32, 20.9], [0.0, 0.0, 24.02], [-14.09, -1.16, 25.29], [-14.09, -1.16, 28.08], [0.0, 0.0, 29.35], [-12.08, -2.32, 32.47], [-0.03, 6.96, 33.78], [-2.08, 5.55, 35.97], [-0.2, 5.96, 38.37], [-2.01, 3.49, 7.13], [-2.01, 5.82, 8.4], [-2.01, 5.81, 11.19], [-2.01, 3.49, 12.46], [0.0, 4.65, 15.58], [-2.01, 3.49, 16.85], [-2.01, 3.49, 19.63], [0.0, 4.65, 20.9], [-2.01, 3.49, 24.02], [-2.01, 5.81, 25.29], [-2.01, 5.81, 28.08], [-2.01, 3.49, 29.35], [0.0, 4.65, 32.47], [-1.98, 3.49, 33.71], [-3.13, 2.05, 35.98], [-0.73, 2.29, 37.95], [-1.91, 1.17, 50.49], [-7.79, 1.54, 49.63], [-3.09, 4.96, 49.55], [-5.43, 3.25, 49.59], [-8.01, -0.54, 49.65], [-5.66, 1.2, 49.7], [-5.9, -0.84, 49.24], [-3.53, 0.91, 49.36], [-8.21, 4.37, 49.34], [-4.7, 4.64, 48.26], [-3.45, 3.14, 47.36], [-5.78, 1.36, 47.33], [-8.12, -0.37, 47.33], [-3.64, 1.07, 47.17], [-8.38, 4.54, 47.16], [-1.52, 0.72, 46.99], [-6.26, 4.26, 46.94], [-3.89, 6.0, 46.94], [-7.38, 1.02, 45.96], [-6.18, -0.43, 44.97], [-8.52, 4.77, 44.97], [-3.82, 1.29, 44.99], [-6.39, 4.47, 44.79], [-4.06, -0.79, 44.78], [-4.27, 4.12, 44.63], [-1.93, 5.89, 44.61], [-6.64, 2.4, 44.59], [-3.08, 2.67, 43.61], [-1.88, 1.21, 42.57], [-4.19, -0.59, 42.63], [-6.53, 4.64, 42.65], [-2.06, 6.12, 42.41], [-6.83, 2.57, 42.4], [-7.02, 0.51, 42.32], [-4.68, 2.3, 42.26], [-2.33, 4.04, 42.23], [-5.76, -1.02, 41.31], [-4.53, 4.48, 40.3], [-6.93, 2.75, 40.23], [-2.21, 6.28, 40.26], [-4.78, 2.44, 40.11], [-2.43, 4.18, 40.1], [-2.7, 2.14, 39.76], [-7.4, -1.37, 40.04], [-5.1, 0.42, 40.0], [-8.95, 2.91, 50.49], [-0.75, 6.77, 49.63], [-10.13, -0.27, 49.55], [-12.48, -1.98, 49.59], [-0.97, 4.69, 49.65], [-12.7, 2.95, 49.7], [-12.94, 0.9, 49.24], [-10.58, 2.65, 49.36], [-1.16, 2.63, 49.34], [-11.75, -0.59, 48.26], [-10.49, -2.09, 47.36], [-12.82, 3.1, 47.33], [-1.08, 4.86, 47.33], [-10.69, 2.82, 47.17], [-1.33, 2.79, 47.16], [-8.57, 2.46, 46.99], [-13.31, -0.97, 46.94], [-10.94, 0.77, 46.94], [-0.33, 6.25, 45.96], [-13.22, 1.31, 44.97], [-1.47, 3.02, 44.97], [-10.86, 3.03, 44.99], [-13.44, -0.76, 44.77], [-11.11, 0.96, 44.77], [-11.32, -1.12, 44.61], [-8.98, 0.66, 44.61], [-13.68, -2.83, 44.58], [-10.13, 4.41, 43.59], [-8.93, 2.96, 42.55], [-11.25, 1.15, 42.61], [-13.59, -0.59, 42.63], [-9.12, 0.9, 42.39], [-13.88, -2.66, 42.38], [0.04, 5.73, 42.29], [-11.72, 4.03, 42.21], [-9.4, -1.18, 42.21], [-12.81, 0.75, 41.26], [-11.59, -0.78, 40.36], [-13.99, -2.51, 40.2], [-9.27, 1.05, 40.23], [-11.83, -2.79, 39.99], [-9.52, -1.04, 40.01], [-9.74, 3.88, 39.76], [-0.33, 3.88, 39.97], [-12.08, 2.12, 39.89]], "largest_force_eV_per_A": 0.049}, "notes_on_the_results": {"warnings": ["The joined cell has rearranged, moving an atom of Se in InSe by 3.2 Å, and another search could end elsewhere.", "The crystals have begun to react or mix, and the values include that. These atoms have lost at least half of their shortest bonds to their own crystal, and are bonded to the other: 1 Se of InSe (from In to Ta)."]}, "run_times": ["structure search with the learned potential PET-MAD and D3 (202 atoms): 330 s on 16 vCPUs (Intel Xeon).", "r²SCAN+rVV10 potentials and edges of a bulk crystal in our DFT code (8 atoms): 7 s on 16 vCPUs (AMD EPYC).", "HSE06 band edges of a bulk crystal in our DFT code (8 atoms): 10 s on 16 vCPUs (AMD EPYC).", "r²SCAN+rVV10 relaxation of a slab in our DFT code, 2 runs (202 atoms): 1,241 to 1,812 s each on 60 vCPUs (AMD EPYC).", "r²SCAN+rVV10 single point of a slab in our DFT code, 2 runs (202 atoms): 343 to 441 s each on 60 vCPUs (AMD EPYC, Intel Xeon).", "r²SCAN+rVV10 relaxation of a slab in our DFT code, 3 runs (90 to 112 atoms): 154 to 533 s each on 16 vCPUs (AMD EPYC, Intel Xeon).", "r²SCAN+rVV10 single point of a slab in our DFT code, 3 runs (90 to 112 atoms): 62 to 212 s each on 16 vCPUs (AMD EPYC)."]}